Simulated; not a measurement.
{"material": "P-3m1 ZrTe₂(0001) on P-3m1 La₂O₃(0001)", "family": "metals on semiconductors and insulators", "design": {"substrate": "La2O3", "film": "ZrTe2", "fit": 1}, "method": "One abrupt interface between two stoichiometric slabs in vacuum, at 0 K, with the film strained to the substrate. Indices are on the axes of each space group's standard setting. Each crystal was relaxed beforehand in r²SCAN+rVV10 in VASP. The learned potential PET-MAD ranked its faces and endings, and with D3 chose the arrangement, and but for magnetic metals and some other magnets set the film's thinning and inner displacements and each slab's far face, which DFT holds as they are. r²SCAN+rVV10 in our DFT code (PAW, 480 eV, dipole correction) relaxed up to 6 Å on each side of the interface, and the same atoms of each slab alone, for up to three pairs of endings. The values are those of the pair with the highest work of separation less the cost of its two cuts, which is the potential's less what the bare slabs gain in DFT. Band edges are those of the unstrained bulk crystals in HSE06, plus any spin–orbit shift from r²SCAN in VASP, lined up by the atoms' potentials in each slab's middle, and followed to the interface along any field there.", "check_against_measurements": {"summary": "The barriers were compared with published measurements on 249 pairs, whatever face was measured and with a pair's two barriers related by its measured gap, and were 0.45 eV off for electrons and 0.53 for holes (root mean square), with the largest misses on wide gaps. Their differences between two substrates under one metal beat predicting none, though for electrons only narrowly without the gaps of over 5 eV, but those between two metals on one substrate didn't: they were 0.44 eV off against 0.38, though 70% of those measured at 0.2 eV or more had the right sign. The works were compared with those of 62 pairs, mostly from liquid drops on ceramics or glass and then raised by 28% (the median by which the solid metals' calculated surface energies exceed their liquids' measured surface tensions), and were 0.76 J/m² too high on average, most of all on nitrides, SiC and diamond, and their differences were worse than predicting none (1.04 against 0.54 J/m²). The dipole is unchecked. Where two metals' barriers were calculated to differ by 0.65 eV or more, the measured difference was typically a third of that, so a ranking of metals is the calculation's, and may not hold in real contacts. The 25 electron barriers that were calculated at 0.6 eV or less, with 1.5 eV or more for holes, were 0.5 eV too low on average. About a fifth of the library was added after this comparison: most of its magnets, ordered alloys and semimetals, every crystal of over 24 atoms, and those with Pr, Nd or a noble gas. Eleven electron barriers with those metals, seven of them Cr's, were then 0.77 eV off, or 0.43 without Cr on BN, which was 2.2 eV too low. Three more were stopped unfinished.", "properties": {"electron barrier": {"bar": "missed, with an error in a change of substrate of 0.63 eV, against a bar of 0.40 and 1.31 for predicting no change", "least_change_taken_as_resolved": "0.65 eV"}, "hole barrier": {"bar": "missed, with an error in a change of substrate of 0.80 eV, against a bar of 0.40 and 1.71 for predicting no change", "least_change_taken_as_resolved": "0.8 eV"}}, "failed": {"a barrier's change between two metals on one substrate": "an error of 0.44 eV, against a bar of 0.40 and 0.38 for predicting no change", "work of separation": "an error in a change of 1.04 J/m², against a bar of 0.45 and 0.54 for predicting no change"}}, "known_limit": "Against measurements of liquid metals on crystals with a gap, this method's works of separation did worse than predicting no change. They are those of ideal, clean faces, and can be many times the measured ones, above all on diamond, SiC and nitrides.", "warnings": ["Nothing tests how far the two crystals would react in time, or whether this interface could be grown. Other faces, endings or oxygen contents can give very different values."], "caution": "Some of these results are doubtful; see the notes after them.", "substrate": {"formula": "La2O3", "space_group": "P-3m1", "lattice_lengths_A": [3.924, 3.924, 6.077], "face": "(0001)", "cells_in_the_ending": 1, "outer_planes_before_relaxing": "O, La at 0.7 Å, O at 2.1 Å", "on_the_relaxed_bare_face": "each element's outermost atom lies at a depth of 0.0 Å for O and 0.6 Å for La", "hse06_gap_eV": 5.27, "r2scan_rvv10_gap_without_spin_orbit_coupling_eV": 4.18, "spin_orbit_coupling_included": true, "bare_ionisation_energy_eV": 6.37, "bare_electron_affinity_eV": 1.09}, "film": {"formula": "ZrTe2", "space_group": "P-3m1", "lattice_lengths_A": [3.989, 3.989, 6.779], "face": "(0001)", "cells_in_the_ending": 1, "outer_planes_before_relaxing": "Te, Zr at 1.8 Å", "on_the_relaxed_bare_face": "each element's outermost atom lies at a depth of 0.0 Å for Te and 1.8 Å for Zr", "note": "The lattice lengths are the unstrained crystal's, and the bare levels the strained film's.", "bare_work_function_eV": 4.98}, "fit": "1 cell of ZrTe₂(0001) on 1 of La₂O₃(0001), with [1-210] along [11-20], in 13.3 Å² and 21 atoms; the film is strained by −1.6% and −1.6% in the plane and +1.4% along its normal", "values": {"electron_barrier_eV": 3.86, "hole_barrier_eV": 1.41, "work_of_separation_J_per_m2": 0.43, "shortest_distance_across_A": 3.53, "interface_dipole_eV": 0.03}, "standard_errors": {}, "definitions": {"electron_barrier_eV": "The substrate's conduction edge less the Fermi level.", "hole_barrier_eV": "The Fermi level less the substrate's valence edge.", "work_of_separation_J_per_m2": "The energy to part the interface into two relaxed slabs, with the film still strained.", "shortest_distance_across_A": "The shortest distance between an atom of the substrate and one of the film.", "interface_dipole_eV": "How far joining raises the film's levels against the substrate's, from where a common vacuum level puts them."}, "search": ["the learned potential PET-MAD, with D3's dispersion, relaxed 32 placings, and has a work of separation of 0.65 J/m² for this one", "La₂O₃ ends, before relaxing and in one cell of its face, in O, La at 0.7 Å, O at 2.1 Å", "ZrTe₂ ends, before relaxing and in one cell of its face, in Te, Zr at 1.8 Å"], "other_endings": [], "bonding": "shortest distance across 3.53 Å (Te–O, the film's atom first); contacts within 1.17 times their covalent radii and 0.7 Å of both atoms' shortest: Te–La 22.5 per nm² at 3.98–3.99 Å", "structure": {"cell_A": [[3.924, 0.0, 0.0], [-1.962, 3.398, 0.0], [0.0, 0.0, 43.2]], "symbols": "O La O La O O La O La O O La O La O Te Zr Te Te Zr Te", "substrate_atoms": 15, "positions_from_the_learned_potential_A": [[-0.0, 2.26, 6.92], [1.96, 1.13, 7.54], [0.0, 0.01, 9.08], [-0.0, 2.26, 10.57], [1.96, 1.13, 11.25], [-0.0, 2.27, 13.01], [1.96, 1.13, 13.67], [0.0, 0.0, 15.16], [-0.0, 2.27, 16.65], [1.96, 1.13, 17.31], [-0.0, 2.27, 19.05], [1.96, 1.13, 19.77], [0.0, 0.01, 21.18], [-0.01, 2.27, 22.76], [1.96, 1.14, 23.24], [1.95, 1.15, 36.28], [-0.01, 2.27, 34.49], [3.91, 0.02, 32.69], [1.95, 1.14, 29.45], [-0.01, 2.27, 27.66], [3.91, 0.01, 25.85]], "relaxed_positions_A": [[-0.0, 2.26, 6.92], [1.96, 1.13, 7.54], [0.0, 0.01, 9.08], [-0.0, 2.26, 10.57], [1.96, 1.13, 11.25], [0.0, 2.27, 13.01], [1.96, 1.13, 13.67], [0.0, 0.0, 15.16], [0.0, 2.27, 16.65], [1.96, 1.13, 17.31], [-0.0, 2.27, 19.09], [1.96, 1.13, 19.75], [-0.0, 0.0, 21.22], [-0.0, 2.27, 22.71], [1.96, 1.13, 23.28], [1.95, 1.14, 36.36], [-0.0, 2.27, 34.56], [3.91, 0.01, 32.77], [1.95, 1.14, 29.59], [-0.01, 2.27, 27.79], [3.92, 0.0, 25.99]], "largest_force_eV_per_A": 0.025}, "notes_on_the_results": {"warnings": ["ZrTe₂ has few states at its Fermi level, which its faces, strain or doping can therefore move, and it's calculated without spin–orbit coupling."]}, "run_times": ["structure search with the learned potential PET-MAD and D3 (21 atoms): 95 s on 16 vCPUs (AMD EPYC).", "r²SCAN+rVV10 potentials and edges of a bulk crystal in our DFT code (5 atoms): 6 s on 16 vCPUs (AMD EPYC).", "HSE06 band edges of a bulk crystal in our DFT code (5 atoms): 7 s on 16 vCPUs (AMD EPYC).", "r²SCAN+rVV10 relaxation of a slab in our DFT code, 3 runs (6 to 21 atoms): 17 to 99 s each on 16 vCPUs (AMD EPYC, Intel Xeon).", "r²SCAN+rVV10 single point of a slab in our DFT code, 3 runs (6 to 21 atoms): 31 to 145 s each on 16 vCPUs (Intel Xeon)."]}